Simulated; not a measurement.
{"reaction": "Rh(hfac)(CO)2 + HI → RhI(CO)2 + Hhfac", "what": "Protolysis in the gas: the I of HI takes the place of hfac on Rh, and that leaves with its H.", "abbreviations": {"Hhfac": "hexafluoroacetylacetone (enol), C5H2O2F6", "hfac": "hexafluoroacetylacetonate, C5HO2F6"}, "about": "One reaction of two uncharged molecules in the gas. The first is a precursor for atomic layer or chemical vapour deposition, a fragment of one or the product of its earlier exchanges, and the other a co-reactant, etchant, by-product or radical that it may meet. Such reactions run where doses overlap, and are only analogues of those on a surface. The reaction was listed by rule, so the same pair may react faster in another way, and its molecules may never have been made. Each is taken as a monomer, though some, such as BH3 and many of Al's, dimerise. Formulas show which atoms are joined, and no multiple bonds.", "method": {"program": "PySCF 2.15.1, in Gaussian basis sets with density fitting. Elements beyond Kr have scalar-relativistic core potentials, and lighter ones no relativity.", "search": "The learned potential OrbMol-v2 searched each molecule's shapes, conformers and spins. It sought the path from random guesses with the bonds half made, and by drawing the free molecules together, and followed each saddle down on both sides. Isomers of one complex are taken to interconvert freely.", "structures": "The lowest few forms of each molecule and the lowest path's saddles were relaxed in ωB97X-D3(BJ), in def2-TZVP with def2-SVP on C and H. So were that path's intermediates, and the reactants' complex and the deepest one where the potential binds them by over 34 kJ/mol, in one whole spin. That functional also gave the harmonic vibrations (by finite differences), the dipoles, the Mayer bond orders and the Hirshfeld charges, whose free atoms are spherical, spin-restricted Hartree–Fock ones.", "energies": "Single points on those structures in def2-TZVPD, with no counterpoise correction. ωB97M-V is the main method, and each molecule has the spin that is lowest in it. Open shells are unrestricted, and so is a singlet saddle, pair's complex or molecule with a partly filled d shell, where ωB97X-D3(BJ) finds that lower. Those states were tested for stability only in that functional, from which the others start. The d⁰ molecules of Cr, Ru and Os were tested too, unless a doubt says otherwise, but are taken as open shells only where all four functionals prefer that by 8 kJ/mol or more, since exact exchange favours it. Other singlet molecules are restricted and untested. r²SCAN has no exact exchange, and usually puts barriers too low. Spin–orbit coupling is left out, but for the levels of free O, OH and halogen atoms, which are from separate first-order PBE0 runs in our DFT code.", "thermal_terms": "Ideal gases at 1 bar, of rigid rotors with unscaled harmonic vibrations, each in one conformer. The entropy of modes under about 100 cm⁻¹ is damped by Grimme's formula. All the methods share these terms.", "rates": "Transition-state theory from the free reactants over each saddle, with Eckart's tunnelling. That is in series with their meeting, as hard spheres 5 Å across, and with the products' parting, by detailed balance with such a meeting (or for a single product, with its falling apart at kT/h). They're forward rates, in the limit of high pressure, with any complex in a steady state. An error of 10 kJ/mol changes one eightfold at 300 °C. The shared entropies' error can be tenfold too, and isn't in the spread."}, "known_errors": ["Against measurements on small molecules, ωB97M-V missed three of our five marks. Its reaction enthalpies are off by 7 kJ/mol on average (8%) in 27 cases with no transition metal, which passed, and by 20 (24%) in 14 with one, which missed. Its 16 rates of abstraction are off threefold on average, which passed. Its 12 other rates are off twentyfold, and their changes between like cases by 106%, which missed. The worst are its only two of transition metals: Ti(NMe2)4 with NH3 is ten million times too slow, for no known reason, and Fe(CO)4 with H2, which changes spin, 20,000 times too fast. Its 20 activation energies are off by 7 kJ/mol (42%), which missed. In that order CCSD(T), which lacks that Ti case, is off by 6%, 16%, elevenfold, eightfold and 21%. Four more cases have no calculated rate. Nearly all the rates are of silanes and germanes, and none is of Mo, W, Ru, Rh or Ir, nor of an exchange between centres, a silylation, an addition to an oxo or a transfer of O.", "In 47 random cases with a rate, most of them small, a separate search from other random starts gave one over ten times higher in 1 (2%), by 300,000 times, and over ten times lower in 2.", "DFT refines only the potential's lowest saddle for a stage, unless that fails. "], "molecules": {"Rh(hfac)(CO)2": {"spin": "singlet", "reacting_bonds": ["Rh–O 2.05 Å, order 0.37; summed over that group's 2 donor atoms, 0.74"], "charges_e": ["Rh +0.25"], "dipole_D": 1.22, "symmetry_number": 2}, "HI": {"spin": "singlet", "reacting_bonds": ["H–I 1.61 Å, order 0.99"], "dipole_D": 0.51, "symmetry_number": 1}, "RhI(CO)2": {"spin": "singlet", "reacting_bonds": ["Rh–I 2.53 Å, order 0.92"], "charges_e": ["Rh +0.21"], "dipole_D": 3.03, "symmetry_number": 1}, "Hhfac": {"spin": "singlet", "reacting_bonds": ["H–O 0.99 Å, order 0.88"], "dipole_D": 0.63, "symmetry_number": 1}}, "reaction_enthalpy_at_298_K_kJ_mol": {"ωB97M-V": 57.8, "PW6B95-D3(BJ)": 50.2, "PBE0-D3(BJ)": 43.8, "r²SCAN-D4": 58.8, "range": "15.0 kJ/mol, 28% of their mean size", "signs": "agree"}, "of_which_zero_point_kJ_mol": 12.4, "reaction_entropy_at_298_K_J_mol_K": 55.9, "ωB97M-V_reaction_free_energy_at_1_bar_kJ_mol": {"100 °C": 36.7, "200 °C": 30.8, "300 °C": 25.1, "400 °C": 19.4}, "paths": [{"whole_spin": "singlet", "tries": 128, "path": "The lowest found. A lower one may exist.", "stages": [{"saddle_between": "the reactants' complex and the products' complex, by descents in DFT", "imaginary_mode_cm-1": "178i", "enthalpy_over_the_free_reactants_at_298_K_kJ_mol": {"ωB97M-V": 60.9, "PW6B95-D3(BJ)": 59.5, "PBE0-D3(BJ)": 57.1, "r²SCAN-D4": 63.0, "range": "5.9 kJ/mol, 10% of their mean size", "signs": "agree"}, "of_which_zero_point_kJ_mol": -1.4, "entropy_at_298_K_J_mol_K": -125.5, "parting": ["Rh–O 2.06 Å, order 0.34; summed over that group's 2 donor atoms, 0.39", "H–I 1.63 Å, order 0.90"], "forming": ["Rh–I 2.68 Å, order 0.53", "H–O 1.87 Å, order 0.04"], "charge_on_the_first_reactants_atoms_e": -0.22, "structure_Å": "Rh 0.00 0.00 0.00; C -1.14 1.11 0.94; O -1.84 1.81 1.50; C 0.10 -1.18 1.46; O 0.18 -1.91 2.32; O 1.38 -1.15 -1.03; C 1.36 -2.36 -1.40; C 0.32 -3.13 -1.88; H 0.50 -4.19 -2.07; C -0.97 -2.59 -2.19; O -1.31 -1.41 -2.21; C -2.10 -3.61 -2.52; F -1.64 -4.84 -2.80; F -2.82 -3.19 -3.57; F -2.92 -3.72 -1.46; C 2.75 -3.02 -1.23; F 2.78 -4.30 -1.65; F 3.10 -3.01 0.07; F 3.68 -2.34 -1.92; I -0.05 1.61 -2.15; H -0.66 0.24 -2.79"}], "lowest_complexes_found": [{"what": "the products' complex", "enthalpy_over_the_free_reactants_at_298_K_kJ_mol": {"ωB97M-V": -29.8, "PW6B95-D3(BJ)": -31.5, "PBE0-D3(BJ)": -37.7, "r²SCAN-D4": -30.2, "range": "7.9 kJ/mol, 24% of their mean size", "signs": "agree"}, "entropy_at_298_K_J_mol_K": -126.8, "parting": ["Rh–O 2.14 Å, order 0.16", "H–I 2.72 Å, order 0.10"], "forming": ["Rh–I 2.61 Å, order 0.72", "H–O 0.99 Å, order 0.88"], "charge_on_the_first_reactants_atoms_e": 0.13}]}], "rates": {"°C": [100, 200, 300, 400], "log10_rate_constant_cm3_per_molecule_and_s": {"ωB97M-V": [-21.6, -19.7, -18.5, -17.6], "PW6B95-D3(BJ)": [-21.4, -19.5, -18.3, -17.4], "PBE0-D3(BJ)": [-21.1, -19.3, -18.1, -17.2], "r²SCAN-D4": [-21.9, -19.9, -18.6, -17.7], "range": [0.8, 0.6, 0.5, 0.5]}, "ωB97M-V_log10_chance_per_collision": [-12.0, -10.1, -8.9, -8.0], "ωB97M-V_limited_at_300_°C_by": "a saddle", "ωB97M-V_tunnelling_factor_at_the_highest_saddle": [0.98, 0.98, 0.98, 0.99]}, "run_times": ["search over shapes, conformers and spins, with the learned potential OrbMol-v2, 4 runs (2 to 19 atoms): 7 to 76 s each on 4 vCPUs (AMD EPYC, Intel Xeon).", "ωB97X-D3(BJ) relaxations and vibrations, and single points in four functionals, in PySCF (19 atoms): 2,607 s on 32 vCPUs (Intel Xeon).", "ωB97X-D3(BJ) relaxations and vibrations, and single points in four functionals, in PySCF (2 atoms): 11 s on 4 vCPUs (AMD EPYC).", "ωB97X-D3(BJ) relaxations and vibrations, and single points in four functionals, in PySCF, 2 runs (6 to 15 atoms): 933 to 2,351 s each on 16 vCPUs (AMD EPYC, Intel Xeon).", "search for a reaction's path, with the learned potential OrbMol-v2, 2 runs (21 atoms): 649 to 890 s each on 16 vCPUs (AMD EPYC).", "ωB97X-D3(BJ) saddle search and vibrations, and single points in four functionals, in PySCF (21 atoms): 15,602 s on 32 vCPUs (Intel Xeon).", "ωB97X-D3(BJ) relaxation of a complex, its vibrations, and single points in four functionals, in PySCF (21 atoms): 3,983 s on 32 vCPUs (Intel Xeon)."]}